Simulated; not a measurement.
{"series": "Adsorption of NF3 on the hydroxylated (100) faces of Si and Ge", "what_changes": "the share of Ge", "about": "These values are gathered from the members' own records, and the series may have further members that aren't given here. A pair of members is compared in the methods that have both. The methods disagree on it if two put it in opposite orders, each by more than any stated margin, and it's otherwise too close to tell if one is within that margin. Signs are counted likewise. A percentage is null where the mean size is within the margin. Agreement between methods doesn't show that they're right.", "quantities": [{"quantity": "adsorption energy, in eV", "methods_and_checks": ["Plane-wave PAW DFT, with one adsorbate in a periodic slab's cell. A learned potential proposed the poses, r²SCAN+rVV10 relaxed the best, and the other functionals took its lowest structure, which they relaxed again on metals and left as it was elsewhere, so another form may be lower in them. Each value is for the lowest structure found in which the adsorbate stays whole, counted from the clean slab and the free adsorbate, and is negative for binding. A member that reacted in every start, or in effect in its lowest structure, is missing. Reactions weren't searched for and no barrier was calculated, so a member with no remark on a lower product may be only metastable too. Members can also differ in their cell, as each one's coverage shows, and unlike surfaces in their slab's thickness and in how fully they're ended."], "members": [{"member": "Si(100)-(2×1), with one OH and one H on each dimer, and every OH on the same side of the row", "note": "0.8 per nm²; no bond to the surface; counted from a metastable form of the clean slab; the search also met a lower product of a reaction, at -10.48 eV in r²SCAN+rVV10; its class is unchecked against measurements", "r²SCAN+rVV10": -0.23, "rev-vdW-DF2": -0.15, "RPBE-D3": -0.07, "HSE06-D3": -0.11, "ωB97M-V": -0.21}, {"member": "Si₀.₅Ge₀.₅(100), with OH on each dimer's Si and H on its Ge, on alternate sides of the row", "note": "0.8 per nm²; hydrogen-bonded; the search also met a lower product of a reaction, at -3.52 eV in r²SCAN+rVV10; its class is unchecked against measurements", "r²SCAN+rVV10": -0.25, "rev-vdW-DF2": -0.17, "RPBE-D3": -0.1, "HSE06-D3": -0.13, "ωB97M-V": -0.22}, {"member": "Ge(100)-(2×1), with one OH and one H on each dimer, and every OH on the same side of the row", "note": "0.8 per nm²; no bond to the surface; the search also met a lower product of a reaction, at -2.43 eV in r²SCAN+rVV10; its class is unchecked against measurements", "r²SCAN+rVV10": -0.26, "rev-vdW-DF2": -0.18, "RPBE-D3": -0.11, "HSE06-D3": -0.14, "ωB97M-V": -0.23}], "agreement": {"margin": 0.05, "all methods": {"on_each_member's_sign": {"agree": 3, "disagree": 0}, "on_each_pair's_order": {"agree": 0, "disagree": 0, "too_close_to_tell": 3}}, "rev-vdW-DF2 against r²SCAN+rVV10": {"on_each_member's_sign": {"agree": 3, "disagree": 0}, "on_each_pair's_order": {"agree": 0, "disagree": 0, "too_close_to_tell": 3}, "mean_difference": 0.08, "mean_absolute_difference_as_percent_of_the_mean_size": 32.4, "mean_absolute_difference_in_changes_between_members_as_percent_of_their_mean_size": null}, "RPBE-D3 against r²SCAN+rVV10": {"on_each_member's_sign": {"agree": 3, "disagree": 0}, "on_each_pair's_order": {"agree": 0, "disagree": 0, "too_close_to_tell": 3}, "mean_difference": 0.153, "mean_absolute_difference_as_percent_of_the_mean_size": 62.2, "mean_absolute_difference_in_changes_between_members_as_percent_of_their_mean_size": null}, "HSE06-D3 against r²SCAN+rVV10": {"on_each_member's_sign": {"agree": 3, "disagree": 0}, "on_each_pair's_order": {"agree": 0, "disagree": 0, "too_close_to_tell": 3}, "mean_difference": 0.12, "mean_absolute_difference_as_percent_of_the_mean_size": 48.6, "mean_absolute_difference_in_changes_between_members_as_percent_of_their_mean_size": null}, "ωB97M-V against r²SCAN+rVV10": {"on_each_member's_sign": {"agree": 3, "disagree": 0}, "on_each_pair's_order": {"agree": 0, "disagree": 0, "too_close_to_tell": 3}, "mean_difference": 0.0267, "mean_absolute_difference_as_percent_of_the_mean_size": 10.8, "mean_absolute_difference_in_changes_between_members_as_percent_of_their_mean_size": null}}}]}